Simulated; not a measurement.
{"material": "R-3m LiPb(01-12) on P2₁/c As₂Se₃(010)", "family": "metals on semiconductors and insulators", "design": {"substrate": "As2Se3", "film": "LiPb", "fit": 1}, "method": "One abrupt interface between two stoichiometric slabs in vacuum, at 0 K, with the film strained to the substrate. Indices are on the axes of each space group's standard setting. Each crystal was relaxed beforehand in r²SCAN+rVV10 in VASP. The learned potential PET-MAD ranked its faces and endings, and with D3 chose the arrangement, and but for magnetic metals and some other magnets set the film's thinning and inner displacements and each slab's far face, which DFT holds as they are. r²SCAN+rVV10 in our DFT code (PAW, 480 eV, dipole correction) relaxed up to 6 Å on each side of the interface, and the same atoms of each slab alone, for up to three pairs of endings. The values are those of the pair with the highest work of separation less the cost of its two cuts, which is the potential's less what the bare slabs gain in DFT. Band edges are those of the unstrained bulk crystals in HSE06, plus any spin–orbit shift from r²SCAN in VASP, lined up by the atoms' potentials in each slab's middle, and followed to the interface along any field there.", "check_against_measurements": {"summary": "The barriers were compared with published measurements on 249 pairs, whatever face was measured and with a pair's two barriers related by its measured gap, and were 0.45 eV off for electrons and 0.53 for holes (root mean square), with the largest misses on wide gaps. Their differences between two substrates under one metal beat predicting none, though for electrons only narrowly without the gaps of over 5 eV, but those between two metals on one substrate didn't: they were 0.44 eV off against 0.38, though 70% of those measured at 0.2 eV or more had the right sign. The works were compared with those of 62 pairs, mostly from liquid drops on ceramics or glass and then raised by 28% (the median by which the solid metals' calculated surface energies exceed their liquids' measured surface tensions), and were 0.76 J/m² too high on average, most of all on nitrides, SiC and diamond, and their differences were worse than predicting none (1.04 against 0.54 J/m²). The dipole is unchecked. Where two metals' barriers were calculated to differ by 0.65 eV or more, the measured difference was typically a third of that, so a ranking of metals is the calculation's, and may not hold in real contacts. The 25 electron barriers that were calculated at 0.6 eV or less, with 1.5 eV or more for holes, were 0.5 eV too low on average. About a fifth of the library was added after this comparison: most of its magnets, ordered alloys and semimetals, every crystal of over 24 atoms, and those with Pr, Nd or a noble gas. Eleven electron barriers with those metals, seven of them Cr's, were then 0.77 eV off, or 0.43 without Cr on BN, which was 2.2 eV too low. Three more were stopped unfinished.", "properties": {"electron barrier": {"bar": "missed, with an error in a change of substrate of 0.63 eV, against a bar of 0.40 and 1.31 for predicting no change", "least_change_taken_as_resolved": "0.65 eV"}, "hole barrier": {"bar": "missed, with an error in a change of substrate of 0.80 eV, against a bar of 0.40 and 1.71 for predicting no change", "least_change_taken_as_resolved": "0.8 eV"}}, "failed": {"a barrier's change between two metals on one substrate": "an error of 0.44 eV, against a bar of 0.40 and 0.38 for predicting no change", "work of separation": "an error in a change of 1.04 J/m², against a bar of 0.45 and 0.54 for predicting no change"}}, "known_limit": "Against measurements of liquid metals on crystals with a gap, this method's works of separation did worse than predicting no change. They are those of ideal, clean faces, and can be many times the measured ones, above all on diamond, SiC and nitrides.", "warnings": ["Nothing tests how far the two crystals would react in time, or whether this interface could be grown. Other faces, endings or oxygen contents can give very different values."], "caution": "Some of these results are doubtful; see the notes after them.", "substrate": {"formula": "As2Se3", "space_group": "P2_1/c", "lattice_lengths_A": [4.306, 9.982, 12.828], "face": "(010)", "cells_in_the_ending": 1, "outer_planes_before_relaxing": "Se₂, As₂Se at 1.0 Å, As₂Se at 2.2 Å, Se₂ at 3.0 Å", "on_the_relaxed_bare_face": "each element's outermost atom lies at a depth of 0.0 Å for Se and 0.8 Å for As", "hse06_gap_eV": 1.96, "r2scan_rvv10_gap_without_spin_orbit_coupling_eV": 1.47, "spin_orbit_coupling_included": true, "bare_ionisation_energy_eV": 5.66, "bare_electron_affinity_eV": 3.69}, "film": {"formula": "LiPb", "space_group": "R-3m", "lattice_lengths_A": [4.973, 4.973, 6.115], "face": "(01-12)", "cells_in_the_ending": 1, "outer_planes_before_relaxing": "LiPb, LiPb at 2.5 Å", "on_the_relaxed_bare_face": "each element's outermost atom lies at a depth of 0.0 Å for Li and 0.1 Å for Pb", "note": "The lattice lengths are the unstrained crystal's, and the bare levels the strained film's.", "bare_work_function_eV": 3.84}, "fit": "6 cells of LiPb(01-12) on 2 of As₂Se₃(010), with [21-3-2] along [100], in 104.4 Å² and 160 atoms; the film is strained by +0.1% and −0.8% in the plane and +0.4% along its normal", "values": {"electron_barrier_eV": 0.83, "hole_barrier_eV": 1.13, "work_of_separation_J_per_m2": 0.54, "shortest_distance_across_A": 2.53, "interface_dipole_eV": -0.69}, "standard_errors": {}, "definitions": {"electron_barrier_eV": "The substrate's conduction edge less the Fermi level.", "hole_barrier_eV": "The Fermi level less the substrate's valence edge.", "work_of_separation_J_per_m2": "The energy to part the interface into two relaxed slabs, with the film still strained.", "shortest_distance_across_A": "The shortest distance between an atom of the substrate and one of the film.", "interface_dipole_eV": "How far joining raises the film's levels against the substrate's, from where a common vacuum level puts them."}, "search": ["the learned potential PET-MAD, with D3's dispersion, relaxed 32 placings, and has a work of separation of 0.60 J/m² for this one", "As₂Se₃ ends, before relaxing and in one cell of its face, in Se₂, As₂Se at 1.0 Å, As₂Se at 2.2 Å, Se₂ at 3.0 Å", "LiPb ends, before relaxing and in one cell of its face, in LiPb, LiPb at 2.5 Å"], "other_endings": [], "bonding": "shortest distance across 2.53 Å (Li–Se, the film's atom first); contacts within 1.17 times their covalent radii and 0.7 Å of both atoms' shortest: Li–Se 9.6 per nm² at 2.53–2.85 Å, Li–As 1.9 per nm² at 2.72 Å, Pb–Se 1.0 per nm² at 3.04 Å", "structure": {"cell_A": [[8.613, 0.0, 0.0], [-0.109, 12.122, 0.0], [0.0, 0.0, 50.4]], "symbols": "Se Se As As Se Se As As Se Se Se Se As As Se Se As As Se Se Se Se As As Se Se As As Se Se Se Se As As Se Se As As Se Se Se Se As As Se Se As As Se Se Se Se As As Se Se As As Se Se Se Se As As Se Se As As Se Se Se Se As As Se Se As As Se Se Se Se As As Se Se As As Se Se Se Se As As Se Se As As Se Se Li Pb Li Pb Li Pb Li Pb Li Pb Li Pb Li Pb Li Pb Li Pb Li Pb Li Pb Li Pb Li Pb Li Pb Li Pb Li Pb Li Pb Li Pb Li Pb Li Pb Li Pb Li Pb Li Pb Li Pb Li Pb Li Pb Li Pb Li Pb Li Pb Li Pb", "substrate_atoms": 100, "positions_from_the_learned_potential_A": [[2.31, 10.37, 7.45], [2.38, 4.96, 7.61], [3.85, 12.05, 8.3], [3.94, 3.3, 8.44], [0.33, 7.64, 8.5], [2.53, 1.57, 9.44], [1.75, 9.35, 9.53], [1.75, 6.02, 9.65], [0.17, 11.0, 10.36], [0.22, 4.33, 10.54], [4.12, 7.92, 12.44], [4.18, 1.18, 12.72], [2.62, 6.2, 13.28], [2.61, 2.86, 13.5], [1.81, 10.65, 13.55], [4.01, 4.59, 14.51], [0.4, 8.92, 14.55], [0.52, 0.13, 14.77], [1.97, 7.25, 15.34], [2.02, 1.86, 15.62], [2.17, 10.26, 17.43], [2.23, 4.88, 17.71], [3.68, 11.99, 18.27], [3.8, 3.2, 18.49], [0.18, 7.53, 18.54], [2.39, 1.47, 19.5], [1.59, 9.26, 19.55], [1.58, 5.93, 19.76], [0.02, 10.94, 20.33], [0.07, 4.2, 20.61], [4.12, 7.92, 22.42], [4.18, 1.18, 22.7], [2.62, 6.2, 23.26], [2.61, 2.86, 23.48], [1.81, 10.65, 23.53], [4.01, 4.59, 24.49], [0.4, 8.92, 24.54], [0.52, 0.13, 24.75], [1.97, 7.25, 25.32], [2.02, 1.86, 25.6], [2.38, 10.42, 27.49], [2.65, 4.95, 27.54], [3.96, 0.01, 28.23], [4.04, 3.23, 28.42], [0.42, 7.69, 28.69], [2.55, 1.59, 29.45], [1.9, 9.36, 29.68], [2.08, 6.14, 29.62], [0.3, 11.03, 30.51], [0.55, 4.47, 30.51], [6.62, 10.37, 7.45], [6.69, 4.96, 7.61], [8.16, 12.05, 8.3], [8.25, 3.3, 8.44], [4.64, 7.64, 8.5], [6.84, 1.57, 9.44], [6.05, 9.35, 9.53], [6.05, 6.02, 9.65], [4.48, 11.0, 10.36], [4.52, 4.33, 10.54], [8.43, 7.92, 12.44], [8.48, 1.18, 12.72], [6.92, 6.2, 13.28], [6.91, 2.86, 13.5], [6.11, 10.65, 13.55], [8.32, 4.59, 14.51], [4.71, 8.92, 14.55], [4.82, 0.13, 14.77], [6.28, 7.25, 15.34], [6.33, 1.86, 15.62], [6.48, 10.26, 17.43], [6.53, 4.88, 17.71], [7.99, 11.99, 18.27], [8.1, 3.2, 18.49], [4.49, 7.53, 18.54], [6.7, 1.47, 19.5], [5.9, 9.26, 19.55], [5.89, 5.93, 19.76], [4.33, 10.94, 20.33], [4.38, 4.2, 20.61], [8.43, 7.92, 22.42], [8.48, 1.18, 22.7], [6.92, 6.2, 23.26], [6.91, 2.86, 23.48], [6.11, 10.65, 23.53], [8.32, 4.59, 24.49], [4.71, 8.92, 24.54], [4.82, 0.13, 24.75], [6.28, 7.25, 25.32], [6.33, 1.86, 25.6], [6.76, 10.46, 27.59], [6.77, 4.93, 27.66], [8.41, 0.02, 28.32], [8.4, 3.34, 28.39], [4.72, 7.71, 28.63], [7.1, 1.67, 29.63], [6.11, 9.39, 29.7], [6.08, 6.02, 29.71], [4.49, 11.06, 30.45], [4.54, 4.33, 30.65], [5.3, 9.0, 42.95], [5.27, 12.03, 42.95], [6.72, 11.03, 40.42], [3.86, 10.02, 40.5], [5.31, 9.0, 37.97], [5.28, 12.03, 37.97], [6.9, 10.98, 35.4], [3.91, 10.17, 35.41], [5.05, 9.14, 32.87], [5.46, 0.14, 33.16], [8.19, 6.98, 42.95], [8.16, 10.01, 42.95], [1.0, 9.01, 40.42], [6.75, 8.0, 40.5], [8.2, 6.98, 37.97], [8.17, 10.01, 37.97], [1.1, 9.12, 35.47], [6.7, 8.02, 35.64], [8.18, 6.87, 31.1], [8.02, 9.26, 32.99], [2.41, 11.02, 42.95], [2.49, 1.93, 42.95], [3.94, 0.92, 40.42], [0.97, 12.04, 40.5], [2.42, 11.02, 37.97], [2.5, 1.92, 37.97], [3.99, 1.07, 35.64], [1.14, 0.02, 35.27], [2.38, 10.98, 32.4], [2.67, 1.84, 33.01], [5.35, 2.94, 42.95], [5.32, 5.97, 42.95], [6.78, 4.96, 40.42], [3.92, 3.95, 40.5], [5.36, 2.93, 37.97], [5.34, 5.96, 37.97], [6.71, 4.98, 35.68], [3.89, 4.05, 35.31], [5.39, 3.1, 32.74], [5.8, 6.27, 33.1], [8.24, 0.92, 42.95], [8.21, 3.95, 42.95], [1.05, 2.94, 40.42], [6.8, 1.93, 40.5], [8.25, 0.91, 37.97], [8.22, 3.94, 37.97], [1.15, 3.0, 35.57], [6.91, 1.91, 35.49], [8.32, 1.16, 32.01], [8.1, 4.0, 33.32], [2.46, 4.96, 42.95], [2.44, 7.99, 42.95], [3.89, 6.98, 40.42], [1.03, 5.98, 40.5], [2.47, 4.95, 37.97], [2.45, 7.99, 37.97], [3.86, 7.09, 35.36], [1.03, 6.07, 35.23], [2.6, 4.84, 32.47], [2.2, 7.87, 32.72]], "relaxed_positions_A": [[2.31, 10.37, 7.45], [2.38, 4.96, 7.61], [3.85, 12.05, 8.3], [3.94, 3.3, 8.44], [0.33, 7.64, 8.5], [2.53, 1.57, 9.44], [1.75, 9.35, 9.53], [1.75, 6.02, 9.65], [0.17, 11.0, 10.36], [0.22, 4.33, 10.54], [4.12, 7.92, 12.44], [4.18, 1.18, 12.72], [2.62, 6.2, 13.28], [2.61, 2.86, 13.5], [1.81, 10.65, 13.55], [4.01, 4.59, 14.51], [0.4, 8.92, 14.55], [0.52, 0.13, 14.77], [1.97, 7.25, 15.34], [2.02, 1.86, 15.62], [2.17, 10.26, 17.43], [2.23, 4.88, 17.71], [3.68, 11.99, 18.27], [3.8, 3.2, 18.49], [0.18, 7.53, 18.54], [2.39, 1.47, 19.5], [1.59, 9.26, 19.55], [1.58, 5.93, 19.76], [0.02, 10.94, 20.33], [0.07, 4.2, 20.61], [4.12, 7.92, 22.42], [4.18, 1.18, 22.7], [2.62, 6.2, 23.26], [2.61, 2.86, 23.48], [1.81, 10.65, 23.53], [4.01, 4.59, 24.49], [0.4, 8.92, 24.54], [0.52, 0.13, 24.75], [1.97, 7.25, 25.32], [2.02, 1.86, 25.6], [2.45, 10.15, 27.51], [2.36, 4.82, 27.66], [4.22, -0.36, 28.13], [3.74, 2.99, 28.46], [0.31, 7.56, 28.9], [2.32, 1.34, 29.38], [1.77, 9.33, 29.74], [1.97, 5.96, 29.75], [0.02, 10.9, 30.44], [0.27, 4.34, 30.7], [6.62, 10.37, 7.45], [6.69, 4.96, 7.61], [8.16, 12.05, 8.3], [8.25, 3.3, 8.44], [4.64, 7.64, 8.5], [6.84, 1.57, 9.44], [6.05, 9.35, 9.53], [6.05, 6.02, 9.65], [4.48, 11.0, 10.36], [4.52, 4.33, 10.54], [8.43, 7.92, 12.44], [8.48, 1.18, 12.72], [6.92, 6.2, 13.28], [6.91, 2.86, 13.5], [6.11, 10.65, 13.55], [8.32, 4.59, 14.51], [4.71, 8.92, 14.55], [4.82, 0.13, 14.77], [6.28, 7.25, 15.34], [6.33, 1.86, 15.62], [6.48, 10.26, 17.43], [6.53, 4.88, 17.71], [7.99, 11.99, 18.27], [8.1, 3.2, 18.49], [4.49, 7.53, 18.54], [6.7, 1.47, 19.5], [5.9, 9.26, 19.55], [5.89, 5.93, 19.76], [4.33, 10.94, 20.33], [4.38, 4.2, 20.61], [8.43, 7.92, 22.42], [8.48, 1.18, 22.7], [6.92, 6.2, 23.26], [6.91, 2.86, 23.48], [6.11, 10.65, 23.53], [8.32, 4.59, 24.49], [4.71, 8.92, 24.54], [4.82, 0.13, 24.75], [6.28, 7.25, 25.32], [6.33, 1.86, 25.6], [6.25, 10.5, 27.41], [6.57, 4.85, 27.77], [8.05, -0.16, 28.15], [8.22, 3.27, 28.4], [4.53, 7.5, 28.93], [6.87, 1.52, 29.52], [5.93, 9.08, 30.21], [5.87, 5.78, 29.91], [4.46, 10.91, 30.59], [4.31, 4.03, 30.7], [5.3, 8.77, 43.18], [5.27, 11.8, 43.17], [6.73, 10.8, 40.65], [3.87, 9.79, 40.73], [5.31, 8.77, 38.2], [5.29, 11.8, 38.2], [6.71, 10.69, 35.76], [3.81, 9.75, 35.4], [5.2, 8.72, 32.81], [5.42, -0.19, 33.41], [8.19, 6.75, 43.18], [8.16, 9.78, 43.17], [1.0, 8.77, 40.65], [6.76, 7.77, 40.73], [8.2, 6.74, 38.2], [8.17, 9.78, 38.2], [1.03, 8.71, 35.82], [6.67, 7.74, 35.62], [7.96, 6.79, 31.33], [8.21, 9.47, 33.28], [2.41, 10.79, 43.18], [2.5, 1.7, 43.17], [3.95, 0.69, 40.65], [0.98, 11.81, 40.73], [2.42, 10.79, 38.2], [2.51, 1.69, 38.2], [3.82, 0.65, 35.86], [0.94, -0.32, 35.2], [2.36, 10.78, 32.24], [2.67, 1.54, 33.19], [5.36, 2.71, 43.18], [5.33, 5.74, 43.17], [6.78, 4.73, 40.65], [3.92, 3.72, 40.73], [5.37, 2.7, 38.2], [5.34, 5.73, 38.2], [6.7, 4.67, 35.91], [3.87, 3.71, 35.34], [5.46, 2.6, 32.44], [5.58, 5.7, 33.35], [8.25, 0.69, 43.18], [8.22, 3.72, 43.17], [1.06, 2.71, 40.65], [6.81, 1.7, 40.73], [8.26, 0.68, 38.2], [8.23, 3.71, 38.2], [1.1, 2.62, 35.78], [6.79, 1.58, 35.75], [9.04, 1.52, 31.1], [8.01, 3.58, 33.5], [2.47, 4.73, 43.18], [2.44, 7.76, 43.17], [3.89, 6.75, 40.65], [1.03, 5.74, 40.73], [2.48, 4.72, 38.2], [2.45, 7.76, 38.2], [3.82, 6.73, 35.67], [0.99, 5.66, 35.4], [2.42, 4.55, 32.53], [2.24, 7.7, 33.08]], "largest_force_eV_per_A": 0.037}, "notes_on_the_results": {"warnings": ["The joined cell has rearranged, moving an atom of Li in LiPb by 2.4 Å, and another search could end elsewhere.", "The crystals have begun to react or mix, and the values include that. These atoms have lost at least half of their shortest bonds to their own crystal, and are bonded to the other: 1 Li of LiPb (from Pb to Se).", "In the joined cell, through much of the slab of LiPb, some distances between neighbours have changed by about 0.3 Å beyond any strain, so it may no longer have the structure that is named."]}, "run_times": ["structure search with the learned potential PET-MAD and D3 (160 atoms): 378 s on 16 vCPUs (AMD EPYC).", "r²SCAN+rVV10 potentials and edges of a bulk crystal in our DFT code (20 atoms): 7 s on 16 vCPUs (AMD EPYC).", "HSE06 band edges of a bulk crystal in our DFT code (20 atoms): 35 s on 16 vCPUs (AMD EPYC).", "r²SCAN+rVV10 relaxation of a slab in our DFT code, 4 runs (60 to 160 atoms): 42 to 1,736 s each on 16 vCPUs (AMD EPYC, Intel Xeon).", "r²SCAN+rVV10 single point of a slab in our DFT code (160 atoms): 182 s on 60 vCPUs (AMD EPYC).", "r²SCAN+rVV10 single point of a slab in our DFT code, 2 runs (60 to 100 atoms): 107 to 170 s each on 16 vCPUs (AMD EPYC, Intel Xeon)."]}